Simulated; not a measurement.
{"series": "Local modes of C_Si–H_i in α-quartz SiO₂, by charge", "what_changes": "the charge", "about": "These values are gathered from the members' own records, and the series may have further members that aren't given here. A pair of members is compared in the methods that have both. The methods disagree on it if two put it in opposite orders, each by more than any stated margin, and it's otherwise too close to tell if one is within that margin. Signs are counted likewise. A percentage is null where the mean size is within the margin. Agreement between methods doesn't show that they're right.", "quantities": [{"quantity": "the harmonic wavenumber of the highest local vibrational mode of the defect's light atoms and their neighbours, in cm⁻¹", "methods_and_checks": ["Plane-wave PAW DFT in VASP, by finite displacements, in cells of 64 to 224 sites. Each method relaxes the defect itself, on one fixed lattice. A mode counts as local only outside the host's phonon bands, so a defect with none may still vibrate faster than one whose mode lies in a gap between them. Another method's value is for the mode that is highest in r²SCAN, though it may not be that method's own highest. It's r²SCAN's value times their ratio, which may be from a smaller cell or fewer k-points. A small v is a vacancy. For modes of H, r²SCAN passed a check against 43 measured lines, mostly stretches, in Si, Ge, III–V and II–VI compounds and oxides. Taking the anharmonic fundamental where one is given, it was 3.3% off on average and 12% at worst, and its changes between defects in one host were 15% off, with the right sign in all 61 that were over 3%. Ten of those stretches have only a harmonic value, which was 5% too high on average. With the same anharmonic shifts, HSE06 was about 4% off (mostly too high), PBEsol 6% (mostly too low) and RPBE 3%."], "members": [{"member": "-1", "note": "In r²SCAN it lies 145% above the host's phonon bands. The light atom with the largest share is H (90%), which is nearest to C at 1.09 Å.", "r²SCAN": 3008.0, "HSE06": 3032.0, "PBEsol": 2828.0, "RPBE": 2930.0}, {"member": "+1", "note": "In r²SCAN it lies 201% above the host's phonon bands. The light atom with the largest share is H (94%), which is nearest to O at 0.97 Å.", "r²SCAN": 3687.0, "HSE06": 3754.0, "PBEsol": 3506.0, "RPBE": 3626.0}], "agreement": {"margin": 10.0, "all methods": {"on_each_member's_sign": {"agree": 2, "disagree": 0}, "on_each_pair's_order": {"agree": 1, "disagree": 0}}, "HSE06 against r²SCAN": {"on_each_member's_sign": {"agree": 2, "disagree": 0}, "on_each_pair's_order": {"agree": 1, "disagree": 0}, "mean_difference": 45.5, "mean_absolute_difference_as_percent_of_the_mean_size": 1.4, "mean_absolute_difference_in_changes_between_members_as_percent_of_their_mean_size": 6.3}, "PBEsol against r²SCAN": {"on_each_member's_sign": {"agree": 2, "disagree": 0}, "on_each_pair's_order": {"agree": 1, "disagree": 0}, "mean_difference": -180.0, "mean_absolute_difference_as_percent_of_the_mean_size": 5.4, "mean_absolute_difference_in_changes_between_members_as_percent_of_their_mean_size": 0.1}, "RPBE against r²SCAN": {"on_each_member's_sign": {"agree": 2, "disagree": 0}, "on_each_pair's_order": {"agree": 1, "disagree": 0}, "mean_difference": -69.5, "mean_absolute_difference_as_percent_of_the_mean_size": 2.1, "mean_absolute_difference_in_changes_between_members_as_percent_of_their_mean_size": 2.5}}}]}